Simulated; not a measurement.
{"film": "amorphous In–Zn oxide (In:Zn = 5:1)", "defect": "an oxygen vacancy", "series": "Oxygen vacancies in amorphous In–Zn oxide (In:Zn = 5:1), from site to site", "method": "Plane-wave PAW DFT in our DFT code, at the one k-point (¼, ¼, ¼) and at the film's own fixed lattice. r²SCAN found the structures, with the middle of a smooth cutoff at 330 eV in the searches and then at 540 eV. HSE06, DD-PBE0 and HISS are single points at those structures, at 510 eV. DD-PBE0 has 1/ε∞ = 0.244 of exact exchange, by the film's calculated ε∞, and HISS is a double range-separated hybrid. An even number of electrons was relaxed without spin, and then tested for a lower magnetic state in r²SCAN, but in the hybrids only at saddles with a narrow gap. \"HSE06, relaxed\" is no single point, but has each structure converged again in HSE06. At each charge DFT relaxed starting structures about the site, and for a full shell that stayed there a learned potential proposed more. The lowest form at the site was taken, which needn't be the lowest in the cell. Where hops were searched, it then settled, step by step, into any lower minimum that it reaches with its electrons kept, either over less than 0.2 eV or, if that minimum is no hop away, by a way no higher than its lowest hop. Values are for the settled form unless they say otherwise. A vacancy lies at that O site of the perfect film which is left over when all O are matched to those by the least movement, so it can move while trapped electrons stay on some of the same metals. An ionised one often settles at another site, and its main level then includes that move. Annealing, which wasn't done, would let an ionised one find lower sites and the glass close up further about it, and so raise its levels. A hop moves an O or H by over 1.5 Å to another site, or changes what an H is bonded to. It keeps any trapped electrons at every minimum and saddle on its way, and in r²SCAN has a barrier back of at least 0.15 eV. Its barrier is r²SCAN's highest saddle over the start, with no zero-point energy or correction for images. Where it has several, those within 0.1 eV of that one were tested too, and some lower ones, as where its prefactor is large. Its rate adds the waiting time over any of them that lengthens the wait by a quarter or more in some method. An untested one may still be the slowest. A rate is along that one way, and counts no time in any minimum but the start. A hop's end may fall further. A single hop may be undone, so these aren't the activation energies of diffusion. Climbing-image nudged elastic bands (NEBs) ran towards the likeliest neighbouring minima. A saddle was sought at each hump, and any that converged was relaxed down both sides, until saddles, or NEBs with no hump, joined the two ends, or a few rounds had run. The lowest hops found are given, with each sort of end in turn. Rates are from harmonic transition-state theory with quantum modes and no thermal expansion, times Skodje and Truhlar's tunnelling factor for a parabolic barrier. A prefactor is one saddle's rate divided by exp(−barrier/kT), so it includes the zero-point energy, which the barrier leaves out. Every method's rate has r²SCAN's prefactor, in which any other mode within 15 cm⁻¹ of zero counts as 15. The modes are the whole cell's, at the lower cutoff. Structures and charges are r²SCAN's. In, Ga and Zn count as bonded to O within 2.65, 2.35 and 2.5 Å, and to H within 2.45, 2.2 and 2.25. A bond to O is broken or made if it passes that by 0.15 Å on both sides. Coordinates are in Å from the O, the vacant site, the H or the middle of two H.", "film's_making": "The film is modelled by 7 cubic, periodic and stoichiometric cells of 174 atoms, with no surface and no hydrogen of their own. A learned potential cooled each from a melt, at 30 K/ps from 1,900 to 700 K, at no pressure. Most compositions were cooled more slowly, but those like this one then tend to crystallise. 1 more of this film's cells was dropped for beginning to crystallise. r²SCAN relaxed the cells to zero pressure, though a cube keeps a shear stress of about 1 GPa, and aged them: it put a vacancy (neutral, and +2) or a proton at each O, or a hydride beside each metal atom, relaxed, undid that and relaxed again, and kept any form that was over 0.04 eV lower with no O–O or metal–metal bond. A wider search can still find lower ones. A sputtered or ALD film isn't made so, and its structure may differ.", "known_errors": "At 34 sites r²SCAN's search was repeated with twice the effort and another seed. Of their 50 lowest barriers, 37 stayed within 0.05 eV. The rest moved by a median of 24%, and three several-fold, mostly as the defect began in another form. At the full cutoff and with opposite finite differences, 12 hops' r²SCAN prefactors moved by 0.08 of a decade (root mean square; 20%), but the harmonic approximation itself wasn't tested. Converged again in cells eight times as large, in r²SCAN at the lower cutoff, 61 barriers moved by 0.10 eV (root mean square; 12% of their mean), and most where the defect rearranges the film widely. Nine more had saddles whose filled level lay over r²SCAN's conduction edge or within 0.3 eV of it, and at least four of those ionised. Even with their electrons kept at the defect, the nine fell by 25% on average (17% in HSE06 at those structures), and two by over 75%. At the same structures, 31 r²SCAN barriers differed in VASP by 0.05 eV (root mean square; 6%). Against the RPA at the same structures, 36 barriers of defects with H were on average 12% lower in r²SCAN, and 7 to 8% in HSE06 and DD-PBE0, while HISS's scattered by 12%. For 24 of bare vacancies, the root mean square difference was 5% in HSE06 and DD-PBE0, 10% in r²SCAN and 14% in HISS. ", "lab_check": "We found no measured barrier or rate that is known to be this defect's, so these values are unchecked. Models of films' anneals and transistors' drift that were built on like calculations have missed their tests against measurements.", "cell": {"atoms": "In60 Zn12 O102", "side_Å": 13.31, "film's_density_g/cm³": 6.63}, "site": "cell 2, site 84 (In4), an O that was chosen at random, apart from its cell's others", "charges": [{"charge": "+2", "start": {"vacant_O_site_in_the_perfect_film,_which_isn't_the_chosen_one": {"its_metals_(and_how_many_O_each_has)": "Zn at 1.95 Å (4 O), In at 2.06 Å (5 O), In at 2.13 Å (6 O)", "Bader_charge_e": -1.28, "electron's_potential_energy_over_the_mean_at_O_eV": 0.65}}, "search": "24 relaxations at neighbouring places, 36 NEBs and 34 saddles", "hops": [{"hop": "the vacancy moves", "saddles_on_the_way": 1, "film's_change": {"furthest_move": "O by 2.26 Å", "move_over_0.5_Å": "14 O", "bonds_broken": "8 In–O and 1 Zn–O", "bonds_made": "7 In–O and 1 Zn–O"}, "saddle": {"its_unstable_mode_moves_most": "O", "moving_O's_metals": "Zn at 1.95 Å (3 O), In at 2.10 Å (5 O), In at 2.21 Å (5 O)", "atoms_within_3.5_Å_of_the_moving_O_xyz": "O 0.00 0.00 0.00; Zn -1.20 -0.14 -1.53; In 1.29 -1.66 -0.07; In -0.66 2.00 0.66; O -2.25 1.22 -0.69; O 0.72 -1.74 2.05; In -1.61 -2.08 1.12; O -0.43 -3.01 -0.28; O 0.23 1.77 2.53; In 0.14 -0.15 3.28; O 2.35 -1.12 -2.01; O -0.71 -0.72 -3.19", "imaginary_wavenumber_cm⁻¹": 53}, "end": {"metals_about_the_emptied_site": "In3"}, "end_over_the_start_eV": {"r²SCAN": 0.12, "HSE06": 0.1, "DD-PBE0": 0.1, "HISS": 0.07}, "barrier_eV": {"r²SCAN": 0.56, "HSE06": 0.63, "DD-PBE0": 0.63, "HISS": 0.66}, "barrier's_range_across_methods": {"eV": 0.09, "percent_of_their_mean": 15}, "zero-point_change_eV": -0.02, "rates": {"100 °C": {"prefactor_THz": 50.0, "log10_of_the_rate_per_second": {"r²SCAN": 6.1, "HSE06": 5.2, "DD-PBE0": 5.3, "HISS": 4.8}, "range_in_decades": 1.3}, "250 °C": {"prefactor_THz": 49.0, "log10_of_the_rate_per_second": {"r²SCAN": 8.3, "HSE06": 7.6, "DD-PBE0": 7.7, "HISS": 7.4}, "range_in_decades": 0.9}, "400 °C": {"prefactor_THz": 49.0, "log10_of_the_rate_per_second": {"r²SCAN": 9.5, "HSE06": 9.0, "DD-PBE0": 9.0, "HISS": 8.8}, "range_in_decades": 0.7}}}, {"hop": "the vacancy moves", "saddles_on_the_way": 3, "at_the_highest": "a rearrangement on the way", "film's_change": {"furthest_move": "O by 3.24 Å", "move_over_0.5_Å": "10 O, 2 Zn and 3 In", "bonds_broken": "10 In–O and 3 Zn–O", "bonds_made": "11 In–O and 2 Zn–O"}, "saddle": {"its_unstable_mode_moves_most": "O", "moving_O's_metals": "Zn at 1.86 Å (3 O), In at 2.10 Å (5 O), In at 2.32 Å (6 O)", "atoms_within_3.5_Å_of_the_moving_O_xyz": "O 0.00 0.00 0.00; Zn 0.22 0.55 -1.76; In -1.22 -1.67 0.40; In 0.57 0.42 2.21; O 1.75 1.76 -1.22; O -1.19 -0.75 2.40; O 2.31 -0.57 1.49; In 2.75 -0.29 -0.60; O -3.07 -0.90 -0.08; O -0.17 -3.17 -0.58; O 1.14 2.37 2.09; O -2.12 2.04 1.63; In -3.19 1.17 0.07; In 1.26 3.23 0.23", "imaginary_wavenumber_cm⁻¹": 66}, "end": {"metals_about_the_emptied_site": "In3Zn"}, "end_over_the_start_eV": {"r²SCAN": 0.86, "HSE06": 0.78, "DD-PBE0": 0.79, "HISS": 0.8}, "barrier_eV": {"r²SCAN": 1.16, "HSE06": 1.23, "DD-PBE0": 1.23, "HISS": 1.26}, "barrier's_range_across_methods": {"eV": 0.1, "percent_of_their_mean": 8}, "zero-point_change_eV": 0.01, "rates": {"100 °C": {"prefactor_THz": 1.1, "log10_of_the_rate_per_second": {"r²SCAN": -3.6, "HSE06": -4.6, "DD-PBE0": -4.5, "HISS": -5.0}, "range_in_decades": 1.4}, "250 °C": {"prefactor_THz": 1.2, "log10_of_the_rate_per_second": {"r²SCAN": 0.9, "HSE06": 0.2, "DD-PBE0": 0.3, "HISS": -0.1}, "range_in_decades": 1.0}, "400 °C": {"prefactor_THz": 1.2, "log10_of_the_rate_per_second": {"r²SCAN": 3.4, "HSE06": 2.9, "DD-PBE0": 2.9, "HISS": 2.6}, "range_in_decades": 0.8}}}, {"hop": "the vacancy moves", "saddles_on_the_way": 1, "film's_change": {"furthest_move": "O by 2.43 Å", "move_over_0.5_Å": "5 O, 1 Zn and 1 In", "bonds_broken": "4 In–O and 1 Zn–O", "bonds_made": "6 In–O and 1 Zn–O"}, "saddle": {"its_unstable_mode_moves_most": "O", "moving_O's_metals": "Zn at 1.95 Å (4 O), In at 2.01 Å (5 O), In at 2.29 Å (5 O)", "atoms_within_3.5_Å_of_the_moving_O_xyz": "O 0.00 0.00 0.00; Zn 0.48 0.67 -1.76; In -0.65 -1.90 0.14; In 0.92 0.30 2.08; O -0.83 -0.82 2.36; O -0.70 2.25 -1.23; In -2.50 1.43 -0.12; O 2.21 1.56 -1.18; O -1.60 2.01 1.65; O 2.65 -0.70 1.41; In 0.92 2.95 0.04; O -1.17 -1.99 -2.07; O 1.57 2.22 1.83; In 3.32 -0.25 -0.61; O 0.92 -0.27 -3.32; O 0.64 -3.35 -0.59", "imaginary_wavenumber_cm⁻¹": 74}, "end": {"metals_about_the_emptied_site": "In3"}, "end_over_the_start_eV": {"r²SCAN": 1.05, "HSE06": 1.17, "DD-PBE0": 1.17, "HISS": 1.32}, "barrier_eV": {"r²SCAN": 1.37, "HSE06": 1.45, "DD-PBE0": 1.44, "HISS": 1.55}, "barrier's_range_across_methods": {"eV": 0.18, "percent_of_their_mean": 13}, "zero-point_change_eV": -0.01, "rates": {"100 °C": {"prefactor_THz": 3.1, "log10_of_the_rate_per_second": {"r²SCAN": -6.0, "HSE06": -7.1, "DD-PBE0": -7.0, "HISS": -8.4}, "range_in_decades": 2.5}, "250 °C": {"prefactor_THz": 3.0, "log10_of_the_rate_per_second": {"r²SCAN": -0.7, "HSE06": -1.5, "DD-PBE0": -1.4, "HISS": -2.5}, "range_in_decades": 1.8}, "400 °C": {"prefactor_THz": 3.0, "log10_of_the_rate_per_second": {"r²SCAN": 2.2, "HSE06": 1.6, "DD-PBE0": 1.7, "HISS": 0.9}, "range_in_decades": 1.4}}}], "notes": ["At the start, relaxing in HSE06 led to another structure, with a move of 0.6 Å, so that has no value."]}], "note_on_the_runs": "A run of rough relaxations has up to four, with the time of all and the steps of the longest.", "run_times": ["rough r²SCAN relaxations of a search, in our DFT code, 4 runs (173 atoms): 105 to 386 s each on 8 vCPUs (AMD EPYC).", "rough r²SCAN bands, with their saddles and descents, in our DFT code, 23 runs (173 atoms): 152 to 2,565 s each on 8 vCPUs (AMD EPYC, Intel Xeon).", "rough r²SCAN relaxations of a search, in our DFT code, 3 runs (173 atoms): 593 to 2,081 s each on 4 vCPUs (AMD EPYC, Intel Xeon).", "rough r²SCAN bands, with their saddles and descents, in our DFT code, 13 runs (173 atoms): 181 to 3,162 s each on 4 vCPUs (AMD EPYC, Intel Xeon).", "r²SCAN saddle search and single point, in our DFT code, 3 runs (173 atoms): 280 to 651 s each on 8 vCPUs (AMD EPYC, Intel Xeon).", "single points in HSE06, DD-PBE0, HISS, with the search for lower states, in our DFT code, 6 runs (173 atoms): 40 to 84 s each on one H100.", "HSE06 saddle search and single point, in our DFT code, 3 runs (173 atoms): 34 to 40 s each on one H100.", "r²SCAN relaxation and single point, in our DFT code, 3 runs (173 atoms): 227 to 426 s each on 8 vCPUs (AMD EPYC, Intel Xeon).", "HSE06 relaxation and single point, in our DFT code, 3 runs (173 atoms): 23 to 25 s each on one H100.", "the whole cell's rough r²SCAN force constants, by finite differences, in our DFT code, 4 runs (173 atoms): 203 to 221 s each on one H100."]}